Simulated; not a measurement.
{"series": "Pairs of a vacancy of Ga with a defect on a site of Ga in zinc-blende GaAs, at the charge -1", "what_changes": "the partner", "about": "These values are gathered from the members' own records, and the series may have further members that aren't given here. A pair of members is compared in the methods that have both. The methods disagree on it if two put it in opposite orders, each by more than any stated margin, and it's otherwise too close to tell if one is within that margin. Signs are counted likewise. A percentage is null where the mean size is within the margin. Agreement between methods doesn't show that they're right.", "quantities": [{"quantity": "the relaxation volume with the Fermi level tied to the valence band's edge, in Å³", "methods_and_checks": ["Plane-wave PAW DFT, from supercells' stresses, with each method on its own lattice. Against measurements, and as a share of their mean size, HSE06 missed the volumes of 12 dopants in Si, Ge, GaAs and diamond by 20% on average, the pressure shifts of 16 levels in Si, Ge, GaAs and InP by 19%, and the traceless dipoles of 6 defects in Si and diamond by 26%, with every clear sign right. Most of those levels' shifts are largely the band's own. No other host was checked, and so no oxide or nitride."], "members": [{"member": "As on a site of Ga", "HSE06": -14.9, "DD-r²SCAN": -13.2, "r²SCAN": -13.6}, {"member": "Si on a site of Ga", "HSE06": -18.0, "DD-r²SCAN": -16.8, "r²SCAN": -18.1}, {"member": "Sn on a site of Ga", "HSE06": -4.5, "DD-r²SCAN": -3.5, "r²SCAN": -4.7}], "agreement": {"margin": 0.7, "all methods": {"on_each_member's_sign": {"agree": 3, "disagree": 0}, "on_each_pair's_order": {"agree": 3, "disagree": 0}}, "DD-r²SCAN against HSE06": {"on_each_member's_sign": {"agree": 3, "disagree": 0}, "on_each_pair's_order": {"agree": 3, "disagree": 0}, "mean_difference": 1.3, "mean_absolute_difference_as_percent_of_the_mean_size": 10.4, "mean_absolute_difference_in_changes_between_members_as_percent_of_their_mean_size": 5.2}, "r²SCAN against HSE06": {"on_each_member's_sign": {"agree": 3, "disagree": 0}, "on_each_pair's_order": {"agree": 3, "disagree": 0}, "mean_difference": 0.333, "mean_absolute_difference_as_percent_of_the_mean_size": 4.3, "mean_absolute_difference_in_changes_between_members_as_percent_of_their_mean_size": 11.1}}}]}